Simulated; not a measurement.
{"series": "Pairs of Cl on a site of O with a defect on a site of Al in α-Al2O3, at the charge -1", "what_changes": "the partner", "about": "These values are gathered from the members' own records, and the series may have further members that aren't given here. A pair of members is compared in the methods that have both. The methods disagree on it if two put it in opposite orders, each by more than any stated margin, and it's otherwise too close to tell if one is within that margin. Signs are counted likewise. A percentage is null where the mean size is within the margin. Agreement between methods doesn't show that they're right.", "quantities": [{"quantity": "the relaxation volume with the Fermi level tied to the valence band's edge, in Å³", "methods_and_checks": ["Plane-wave PAW DFT, from supercells' stresses, with each method on its own lattice. Against measurements, and as a share of their mean size, HSE06 missed the volumes of 12 dopants in Si, Ge, GaAs and diamond by 20% on average, the pressure shifts of 16 levels in Si, Ge, GaAs and InP by 19%, and the traceless dipoles of 6 defects in Si and diamond by 26%, with every clear sign right. Most of those levels' shifts are largely the band's own. No other host was checked, and so no oxide or nitride."], "members": [{"member": "Ga on a site of Al", "HSE06": 24.8, "DD-r²SCAN": 24.4, "r²SCAN": 24.8}, {"member": "Ge on a site of Al", "HSE06": 25.3, "DD-r²SCAN": 25.0, "r²SCAN": 25.4}, {"member": "Si on a site of Al", "HSE06": 22.5, "DD-r²SCAN": 22.1, "r²SCAN": 22.7}, {"member": "a vacancy of Al", "HSE06": 9.9, "DD-r²SCAN": 9.8, "r²SCAN": 9.1}], "agreement": {"margin": 0.7, "all methods": {"on_each_member's_sign": {"agree": 4, "disagree": 0}, "on_each_pair's_order": {"agree": 5, "disagree": 0, "too_close_to_tell": 1}}, "DD-r²SCAN against HSE06": {"on_each_member's_sign": {"agree": 4, "disagree": 0}, "on_each_pair's_order": {"agree": 5, "disagree": 0, "too_close_to_tell": 1}, "mean_difference": -0.3, "mean_absolute_difference_as_percent_of_the_mean_size": 1.5, "mean_absolute_difference_in_changes_between_members_as_percent_of_their_mean_size": 2.1}, "r²SCAN against HSE06": {"on_each_member's_sign": {"agree": 4, "disagree": 0}, "on_each_pair's_order": {"agree": 5, "disagree": 0, "too_close_to_tell": 1}, "mean_difference": -0.125, "mean_absolute_difference_as_percent_of_the_mean_size": 1.3, "mean_absolute_difference_in_changes_between_members_as_percent_of_their_mean_size": 6.4}}}]}